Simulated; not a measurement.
{"reaction": "Sn(N(CH3)2)4 + SiH2Cl2 → Sn(N(CH3)2)3Cl + SiH2ClN(CH3)2", "what": "Exchange of ligands in the gas: N(CH3)2 on Sn changes places with Cl on the Si of SiH2Cl2.", "about": "One reaction of two uncharged molecules in the gas. The first is a precursor for atomic layer or chemical vapour deposition, a fragment of one or the product of its earlier exchanges, and the other a co-reactant, etchant, by-product or radical that it may meet. Such reactions run where doses overlap, and are only analogues of those on a surface. The reaction was listed by rule, so the same pair may react faster in another way, and its molecules may never have been made. Each is taken as a monomer, though some, such as BH3 and many of Al's, dimerise. Formulas show which atoms are joined, and no multiple bonds.", "method": {"program": "PySCF 2.15.1, in Gaussian basis sets with density fitting. Elements beyond Kr have scalar-relativistic core potentials, and lighter ones no relativity.", "search": "The learned potential OrbMol-v2 searched each molecule's shapes, conformers and spins. It sought the path from random guesses with the bonds half made, and by drawing the free molecules together, and followed each saddle down on both sides. Isomers of one complex are taken to interconvert freely.", "structures": "The lowest few forms of each molecule and the lowest path's saddles were relaxed in ωB97X-D3(BJ), in def2-TZVP with def2-SVP on C and H. So were that path's intermediates, and the reactants' complex and the deepest one where the potential binds them by over 34 kJ/mol, in one whole spin. That functional also gave the harmonic vibrations (by finite differences), the dipoles, the Mayer bond orders and the Hirshfeld charges, whose free atoms are spherical, spin-restricted Hartree–Fock ones.", "energies": "Single points on those structures in def2-TZVPD, with no counterpoise correction. ωB97M-V is the main method, and each molecule has the spin that is lowest in it. Open shells are unrestricted, and so is a singlet saddle, pair's complex or molecule with a partly filled d shell, where ωB97X-D3(BJ) finds that lower. Those states were tested for stability only in that functional, from which the others start. The d⁰ molecules of Cr, Ru and Os were tested too, unless a doubt says otherwise, but are taken as open shells only where all four functionals prefer that by 8 kJ/mol or more, since exact exchange favours it. Other singlet molecules are restricted and untested. r²SCAN has no exact exchange, and usually puts barriers too low. Spin–orbit coupling is left out, but for the levels of free O, OH and halogen atoms, which are from separate first-order PBE0 runs in our DFT code.", "thermal_terms": "Ideal gases at 1 bar, of rigid rotors with unscaled harmonic vibrations, each in one conformer. The entropy of modes under about 100 cm⁻¹ is damped by Grimme's formula. All the methods share these terms.", "rates": "Transition-state theory from the free reactants over each saddle, with Eckart's tunnelling. That is in series with their meeting, as hard spheres 5 Å across, and with the products' parting, by detailed balance with such a meeting (or for a single product, with its falling apart at kT/h). They're forward rates, in the limit of high pressure, with any complex in a steady state. An error of 10 kJ/mol changes one eightfold at 300 °C. The shared entropies' error can be tenfold too, and isn't in the spread."}, "known_errors": ["Against measurements on small molecules, ωB97M-V missed three of our five marks. Its reaction enthalpies are off by 7 kJ/mol on average (8%) in 27 cases with no transition metal, which passed, and by 20 (24%) in 14 with one, which missed. Its 16 rates of abstraction are off threefold on average, which passed. Its 12 other rates are off twentyfold, and their changes between like cases by 106%, which missed. The worst are its only two of transition metals: Ti(NMe2)4 with NH3 is ten million times too slow, for no known reason, and Fe(CO)4 with H2, which changes spin, 20,000 times too fast. Its 20 activation energies are off by 7 kJ/mol (42%), which missed. In that order CCSD(T), which lacks that Ti case, is off by 6%, 16%, elevenfold, eightfold and 21%. Four more cases have no calculated rate. Nearly all the rates are of silanes and germanes, and none is of Mo, W, Ru, Rh or Ir, nor of an exchange between centres, a silylation, an addition to an oxo or a transfer of O.", "In 47 random cases with a rate, most of them small, a separate search from other random starts gave one over ten times higher in 1 (2%), by 300,000 times, and over ten times lower in 2.", "DFT refines only the potential's lowest saddle for a stage, unless that fails. "], "molecules": {"Sn(N(CH3)2)4": {"spin": "singlet", "reacting_bonds": ["Sn–N 2.01 Å, order 0.87"], "charges_e": ["Sn +0.66"], "dipole_D": 0.01, "symmetry_number": 4}, "SiH2Cl2": {"spin": "singlet", "reacting_bonds": ["Si–Cl 2.04 Å, order 1.18"], "charges_e": ["Si +0.35"], "dipole_D": 1.23, "symmetry_number": 2}, "Sn(N(CH3)2)3Cl": {"spin": "singlet", "reacting_bonds": ["Sn–Cl 2.35 Å, order 0.95"], "charges_e": ["Sn +0.64"], "dipole_D": 1.66, "symmetry_number": 3}, "SiH2ClN(CH3)2": {"spin": "singlet", "reacting_bonds": ["Si–N 1.70 Å, order 1.21"], "charges_e": ["Si +0.36"], "dipole_D": 2.21, "symmetry_number": 1}}, "reaction_enthalpy_at_298_K_kJ_mol": {"ωB97M-V": -77.1, "PW6B95-D3(BJ)": -78.8, "PBE0-D3(BJ)": -79.7, "r²SCAN-D4": -80.5, "range": "3.4 kJ/mol, 4% of their mean size", "signs": "agree"}, "of_which_zero_point_kJ_mol": 3.6, "reaction_entropy_at_298_K_J_mol_K": 17.1, "ωB97M-V_reaction_free_energy_at_1_bar_kJ_mol": {"100 °C": -83.5, "200 °C": -85.3, "300 °C": -87.0, "400 °C": -88.7}, "paths": [{"whole_spin": "singlet", "tries": 224, "path": "The lowest found. A lower one may exist.", "stages": [{"saddle_between": "the reactants' complex and the products' complex, by descents on the potential, whose saddle is like this one", "imaginary_mode_cm-1": "85i", "enthalpy_over_the_free_reactants_at_298_K_kJ_mol": {"ωB97M-V": -10.0, "PW6B95-D3(BJ)": -12.3, "PBE0-D3(BJ)": -11.2, "r²SCAN-D4": -9.0, "range": "3.3 kJ/mol, 31% of their mean size", "signs": "agree"}, "of_which_zero_point_kJ_mol": 11.8, "entropy_at_298_K_J_mol_K": -202.0, "parting": ["Sn–N 2.18 Å, order 0.51", "Si–Cl 2.31 Å, order 0.69"], "forming": ["Sn–Cl 2.73 Å, order 0.41", "Si–N 1.91 Å, order 0.72"], "charge_on_the_first_reactants_atoms_e": 0.21, "structure_Å": "Sn 0.00 0.00 0.00; C -1.20 -2.31 -1.68; H -1.48 -3.11 -0.95; H -1.87 -2.42 -2.55; H -0.18 -2.51 -2.02; N -1.34 -0.98 -1.14; C -2.72 -0.65 -0.82; H -3.18 -1.37 -0.12; H -3.33 -0.65 -1.75; H -2.79 0.35 -0.38; C -0.17 -1.51 2.56; H -0.64 -1.41 3.56; H 0.75 -2.11 2.67; H -0.87 -2.09 1.92; N 0.06 -0.20 1.99; C 1.00 0.59 2.76; H 0.59 0.79 3.77; H 1.17 1.57 2.28; H 1.98 0.10 2.89; C -1.33 2.57 0.99; H -2.44 2.65 0.90; H -1.12 2.05 1.93; H -0.94 3.61 1.08; N -0.75 1.87 -0.13; C -1.16 2.42 -1.40; H -0.81 1.79 -2.24; H -2.27 2.47 -1.49; H -0.78 3.44 -1.56; C 1.69 0.08 -2.50; H 2.65 0.24 -3.03; H 1.40 -0.97 -2.61; H 0.92 0.71 -2.97; N 1.86 0.42 -1.07; C 2.23 1.85 -0.95; H 1.43 2.49 -1.34; H 3.16 2.04 -1.50; H 2.39 2.10 0.11; Cl 4.55 -2.26 -0.85; Si 3.30 -0.63 -0.39; H 4.23 0.30 -1.09; H 3.35 -0.28 1.04; Cl 1.62 -2.19 -0.11"}], "lowest_complexes_found": [{"what": "the reactants' complex", "enthalpy_over_the_free_reactants_at_298_K_kJ_mol": {"ωB97M-V": -36.5, "PW6B95-D3(BJ)": -40.9, "PBE0-D3(BJ)": -38.6, "r²SCAN-D4": -32.0, "range": "8.9 kJ/mol, 24% of their mean size", "signs": "agree"}, "entropy_at_298_K_J_mol_K": -191.4, "parting": ["Sn–N 2.05 Å, order 0.75", "Si–Cl 2.14 Å, order 0.97"], "forming": ["Sn–Cl 4.71 Å, order 0.00", "Si–N 2.22 Å, order 0.40"], "other_bonds_between_the_two": ["N–Si 2.24 Å, order 0.38"], "charge_on_the_first_reactants_atoms_e": 0.43}]}], "rates": {"°C": [100, 200, 300, 400], "log10_rate_constant_cm3_per_molecule_and_s": {"ωB97M-V": [-15.5, -15.6, -15.6, -15.5], "PW6B95-D3(BJ)": [-15.2, -15.3, -15.4, -15.4], "PBE0-D3(BJ)": [-15.4, -15.4, -15.5, -15.4], "r²SCAN-D4": [-15.7, -15.7, -15.7, -15.6], "range": [0.5, 0.4, 0.3, 0.2]}, "ωB97M-V_log10_chance_per_collision": [-5.9, -6.0, -6.1, -6.1], "ωB97M-V_limited_at_300_°C_by": "a saddle", "ωB97M-V_tunnelling_factor_at_the_highest_saddle": [1.0, 1.0, 1.0, 1.0]}, "doubts": ["Some of these results are doubtful; see the notes after them."], "notes_on_the_results": {"doubts": ["On the potential the singlet saddle's descent towards the products stops in a strained form, about 40 kJ/mol over them. The way between the two wasn't sought, so the barrier may be higher.", "DFT didn't confirm the potential's lowest saddle for a stage of the singlet path, so the one given is from its next, which was up to 39 kJ/mol higher.", "Its highest saddle lies below the free reactants in electronic energy, where transition-state theory overstates the rate. No barrier was sought on the way into the complex before it."]}, "run_times": ["search over shapes, conformers and spins, with the learned potential OrbMol-v2, 2 runs (29 to 37 atoms): 84 to 261 s each on 16 vCPUs (AMD EPYC).", "ωB97X-D3(BJ) relaxations and vibrations, and single points in four functionals, in PySCF, 2 runs (29 to 37 atoms): 2,858 to 5,681 s each on 16 vCPUs (AMD EPYC).", "search over shapes, conformers and spins, with the learned potential OrbMol-v2, 2 runs (5 to 13 atoms): 13 to 32 s each on 4 vCPUs (AMD EPYC, Intel Xeon).", "ωB97X-D3(BJ) relaxations and vibrations, and single points in four functionals, in PySCF (5 atoms): 66 s on 4 vCPUs (AMD EPYC).", "ωB97X-D3(BJ) relaxations and vibrations, and single points in four functionals, in PySCF (13 atoms): 227 s on 8 vCPUs (Intel Xeon).", "search for a reaction's path, with the learned potential OrbMol-v2, 2 runs (42 atoms): 3,576 to 4,968 s each on 16 vCPUs (AMD EPYC).", "ωB97X-D3(BJ) saddle search and vibrations, and single points in four functionals, in PySCF (42 atoms): 27,754 s on 32 vCPUs (AMD EPYC).", "ωB97X-D3(BJ) relaxation of a complex, its vibrations, and single points in four functionals, in PySCF (42 atoms): 10,770 s on 32 vCPUs (Intel Xeon)."]}